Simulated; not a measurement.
{"series": "Adsorption of MeSH on H-ended (100) faces", "what_changes": "the semiconductor", "about": "These values are gathered from the members' own records, and the series may have further members that aren't given here. A pair of members is compared in the methods that have both. The methods disagree on it if two put it in opposite orders, each by more than any stated margin, and it's otherwise too close to tell if one is within that margin. Signs are counted likewise. A percentage is null where the mean size is within the margin. Agreement between methods doesn't show that they're right.", "quantities": [{"quantity": "adsorption energy, in eV", "methods_and_checks": ["Plane-wave PAW DFT, with one adsorbate in a periodic slab's cell. A learned potential proposed the poses, r²SCAN+rVV10 relaxed the best, and the other functionals took its lowest structure, which they relaxed again on metals and left as it was elsewhere, so another form may be lower in them. Each value is for the lowest structure found in which the adsorbate stays whole, counted from the clean slab and the free adsorbate, and is negative for binding. A member that reacted in every start, or in effect in its lowest structure, is missing. Reactions weren't searched for and no barrier was calculated, so a member with no remark on a lower product may be only metastable too. Members can also differ in their cell, as each one's coverage shows, and unlike surfaces in their slab's thickness and in how fully they're ended."], "members": [{"member": "diamond(100)-(2×1), with one H on each dimer atom", "note": "1.0 per nm²; no bond to the surface; its class is unchecked against measurements", "r²SCAN+rVV10": -0.25, "rev-vdW-DF2": -0.21, "RPBE-D3": -0.26, "HSE06-D3": -0.26, "ωB97M-V": -0.29}, {"member": "Si(100)-(2×1), with one H on each dimer atom", "note": "0.8 per nm²; no bond to the surface; its class is unchecked against measurements", "r²SCAN+rVV10": -0.26, "rev-vdW-DF2": -0.25, "RPBE-D3": -0.25, "HSE06-D3": -0.34, "ωB97M-V": -0.33}, {"member": "Si₀.₅Ge₀.₅(100)-(2×1), with one H on each dimer atom", "note": "0.8 per nm²; no bond to the surface; its class is unchecked against measurements", "r²SCAN+rVV10": -0.23, "rev-vdW-DF2": -0.21, "RPBE-D3": -0.24, "HSE06-D3": -0.31, "ωB97M-V": -0.27}], "agreement": {"margin": 0.05, "all methods": {"on_each_member's_sign": {"agree": 3, "disagree": 0}, "on_each_pair's_order": {"agree": 0, "disagree": 0, "too_close_to_tell": 3}}, "rev-vdW-DF2 against r²SCAN+rVV10": {"on_each_member's_sign": {"agree": 3, "disagree": 0}, "on_each_pair's_order": {"agree": 0, "disagree": 0, "too_close_to_tell": 3}, "mean_difference": 0.0233, "mean_absolute_difference_as_percent_of_the_mean_size": 9.5, "mean_absolute_difference_in_changes_between_members_as_percent_of_their_mean_size": null}, "RPBE-D3 against r²SCAN+rVV10": {"on_each_member's_sign": {"agree": 3, "disagree": 0}, "on_each_pair's_order": {"agree": 0, "disagree": 0, "too_close_to_tell": 3}, "mean_difference": -0.00333, "mean_absolute_difference_as_percent_of_the_mean_size": 4.1, "mean_absolute_difference_in_changes_between_members_as_percent_of_their_mean_size": null}, "HSE06-D3 against r²SCAN+rVV10": {"on_each_member's_sign": {"agree": 3, "disagree": 0}, "on_each_pair's_order": {"agree": 0, "disagree": 0, "too_close_to_tell": 3}, "mean_difference": -0.0567, "mean_absolute_difference_as_percent_of_the_mean_size": 23.0, "mean_absolute_difference_in_changes_between_members_as_percent_of_their_mean_size": null}, "ωB97M-V against r²SCAN+rVV10": {"on_each_member's_sign": {"agree": 3, "disagree": 0}, "on_each_pair's_order": {"agree": 0, "disagree": 0, "too_close_to_tell": 3}, "mean_difference": -0.05, "mean_absolute_difference_as_percent_of_the_mean_size": 20.3, "mean_absolute_difference_in_changes_between_members_as_percent_of_their_mean_size": null}}}]}